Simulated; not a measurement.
{"formula": "Ca5Au6Ga4", "space_group": "Cm", "property": "orbital make-up of the electronic states", "method": {"name": "r²SCAN, with Löwdin's projections of the states", "program": "our DFT code", "known_error": "In our tests on 61 crystals, our DFT code and VASP agreed within 0.05 eV on a centre and 1 point on a share nine times in ten, but another choice of orbitals often changes a share by 10 to 60% of itself, and typically moves a centre by 0.1 eV, or by 0.3 for an early metal's d and 0.7 for a metal's p."}, "notes": ["Our DFT code projects the states on free atoms' orbitals, made orthogonal by Löwdin's method, and our own script averages over energy, so counts and shares are approximate.", "A shell's centre is the mean energy of the middle 80% of its filled states, over all its element's atoms, and its marks are the means around their 10% and 90% points. Its count includes its share of the bonds, so a formally empty shell has one too.", "Energies are from the Fermi level, and states are counted down to −12 eV, or −17 for Ga 4s and Ga 4p. A shell may have gaps between its marks, so its centre is a mean and needn't be a level. Weight in a distant band can pull a mark far out, and the centre too.", "Densities of states are of both spins, and are converged to about 5%, except beside narrow peaks and in dips. Those at the Fermi level are averaged over about 0.1 eV, so beside a steep edge they take in its tail.", "The rest of the states lies in shells that aren't named, such as most elements' outer s, or in no orbital, as between the atoms. Most metals' empty p shells aren't projected on, so their neighbours' counts and shares take in part of that weight.", "The empty d shell of Ca is projected on for the shares, and not for the counts.", "The d shell of Ca is wide enough to take in part of the neighbours' states, so its weight at the Fermi level can be too high.", "These states are calculated without spin–orbit coupling, which would split Au 5d."], "structure": {"cell": {"a": 10.674, "b": 4.534, "c": 26.962, "beta": 97.77}, "sites": [["Ca", "2a", 0, 0, 0], ["Ca", "2a", 0.0289, 0, 0.5165], ["Ca", "2a", 0.1792, 0, 0.3958], ["Ca", "2a", 0.2567, 0, 0.9176], ["Ca", "2a", 0.3968, 0, 0.7984], ["Ca", "2a", 0.4381, 0, 0.3151], ["Ca", "2a", 0.5901, 0, 0.1979], ["Ca", "2a", 0.6434, 0, 0.7183], ["Ca", "2a", 0.7792, 0, 0.5953], ["Ca", "2a", 0.8475, 0, 0.1162], ["Au", "2a", 0.0963, 0, 0.8022], ["Au", "2a", 0.1161, 0, 0.6355], ["Au", "2a", 0.1376, 0, 0.1177], ["Au", "2a", 0.3136, 0, 0.5106], ["Au", "2a", 0.3133, 0, 0.0324], ["Au", "2a", 0.4803, 0, 0.6008], ["Au", "2a", 0.4936, 0, 0.4308], ["Au", "2a", 0.5474, 0, 0.9191], ["Au", "2a", 0.7285, 0, 0.3161], ["Au", "2a", 0.7331, 0, 0.8374], ["Au", "2a", 0.9041, 0, 0.2316], ["Au", "2a", 0.9284, 0, 0.7125], ["Ga", "2a", 0.1402, 0, 0.2766], ["Ga", "2a", 0.2914, 0, 0.2031], ["Ga", "2a", 0.3457, 0, 0.6779], ["Ga", "2a", 0.549, 0, 0.0781], ["Ga", "2a", 0.7006, 0, 0.0043], ["Ga", "2a", 0.728, 0, 0.4751], ["Ga", "2a", 0.8814, 0, 0.4021], ["Ga", "2a", 0.9638, 0, 0.8804]], "relaxed_in": "r²SCAN", "starting_structure": "a guess, made by putting other elements into another crystal's structure, and relaxing or resizing it with learned potentials"}, "values": {"filled_shells": {"Au 5d": {"electrons_per_atom": 9.7, "centre_eV": -4.77, "lower_mark_eV": -5.7, "upper_mark_eV": -3.5}, "Ga 4s": {"electrons_per_atom": 1.5, "centre_eV": -6.29, "lower_mark_eV": -8.5, "upper_mark_eV": -1.8}, "Ga 4p": {"electrons_per_atom": 2.9, "centre_eV": -2.46, "lower_mark_eV": -5.8, "upper_mark_eV": -0.3}}, "states_at_the_fermi_level_per_eV_per_atom": 0.46, "mean_states_per_eV_per_atom_in_ranges_from_the_fermi_level": {"−1.5 to 0 eV": 0.4, "−0.3 to 0 eV": 0.49, "0 to 0.3 eV": 0.43, "0 to 1.5 eV": 0.39}, "shares_at_the_fermi_level_percent": {"Ga 4p": 46, "Ca 3d": 26, "Au 5d": 7, "Ga 4s": 3, "the rest": 18}, "states_at_the_fermi_level_per_eV_per_atom_of_its_element": {"Ca 3d": 0.36, "Au 5d": 0.078, "Ga 4s": 0.044, "Ga 4p": 0.78}}, "ground_state": {"method": "r²SCAN", "program": "our DFT code", "energy_above_hull_meV_per_atom": 0, "magnetic_order": "none"}, "notes_on_the_results": {"notes": ["Within 1.5 eV of the Fermi level the density of states, per eV and atom and averaged over about 0.1 eV, is highest (0.53) at −0.30 eV. Within 1.5 eV of the Fermi level it is lowest (0.28) at the lower end of that range."]}, "run_times": {"this_property": ["Our DFT code, r²SCAN single point with density of states, 2 runs (30 atoms, 9×9×9 k-mesh, 16×16×16 k-mesh for the density of states): 1.8 to 2.2 h each on 16 vCPUs (Intel Xeon).", "Of these, the runs added for the analysis of the shells (methods run: r²SCAN) used 29 vCPU-hours.", "Of these, the runs added for the analysis of the Fermi level (methods run: r²SCAN) used 36 vCPU-hours.", "A calculation may also rest on runs that weren't added for it."]}}